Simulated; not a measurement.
{"material": "Pm-3m Ni₃Si(111) on P-3m1 GeSb₄Te₇(0001)", "family": "metals on semiconductors and insulators", "design": {"substrate": "GeSb4Te7", "film": "Ni3Si", "fit": 1}, "method": "Our DFT code. r²SCAN+rVV10 with PAW at 480 eV and a dipole correction, on two stoichiometric slabs that meet at one interface, in vacuum. A metal's slab is about 12 Å thick, and another's about 18 to 22 Å, or less in the densest crystals. The learned potential PET-MAD, with D3, thins the strained film, relaxes each slab's far face, and searches the placings of a few stored endings. It moves a magnetic metal, and some other magnets, only as a whole, and those thin as a usual metal does. For up to three pairs of endings, DFT then relaxes up to 6 Å on each side of the interface, with the rest of the film rigid, and the same atoms of each slab alone. The values are those of the pair with the highest work of separation less the cost of its two cuts, which is the potential's less what the bare slabs gain in DFT. Band edges are the unstrained bulk crystals' in HSE06, plus spin–orbit shifts from r²SCAN in VASP where an element is as heavy as Cu (in a magnet, only with Se, Br, Te or I). They are lined up by the atoms' potentials in each slab's middle, and followed to the interface along any field there. Where a metal's carriers enter r²SCAN's own bands, they are read just behind the relaxed atoms. The crystals were relaxed once beforehand in VASP's r²SCAN+rVV10, and PET-MAD ranked their faces.", "check_against_measurements": {"summary": "The barriers were compared with published measurements on 249 pairs, whatever face was measured and with a pair's two barriers related by its measured gap, and were 0.45 eV off for electrons and 0.53 for holes (root mean square), with the largest misses on wide gaps. Their differences between two substrates under one metal beat predicting none, though for electrons only narrowly without the gaps of over 5 eV, but those between two metals on one substrate didn't: they were 0.44 eV off against 0.38, though 70% of those measured at 0.2 eV or more had the right sign. The works were compared with those of 62 pairs, mostly from liquid drops on ceramics or glass and then raised by 28% (the median by which the solid metals' calculated surface energies exceed their liquids' measured surface tensions), and were 0.76 J/m² too high on average, most of all on nitrides, SiC and diamond, and their differences were worse than predicting none (1.04 against 0.54 J/m²). The dipole is unchecked. Where two metals' barriers were calculated to differ by 0.65 eV or more, the measured difference was typically a third of that, so a ranking of metals is the calculation's, and may not hold in real contacts. The 25 electron barriers that were calculated at 0.6 eV or less, with 1.5 eV or more for holes, were 0.5 eV too low on average. About a fifth of the library was added after this comparison: most of its magnets, ordered alloys and semimetals, every crystal of over 24 atoms, and those with Pr, Nd or a noble gas. Eleven electron barriers with those metals, seven of them Cr's, were then 0.77 eV off, or 0.43 without Cr on BN, which was 2.2 eV too low. Three more were stopped unfinished.", "properties": {"electron barrier": {"bar": "missed, with an error in a change of substrate of 0.63 eV, against a bar of 0.40 and 1.31 for predicting no change", "least_change_taken_as_resolved": "0.65 eV"}, "hole barrier": {"bar": "missed, with an error in a change of substrate of 0.80 eV, against a bar of 0.40 and 1.71 for predicting no change", "least_change_taken_as_resolved": "0.8 eV"}}, "failed": {"a barrier's change between two metals on one substrate": "an error of 0.44 eV, against a bar of 0.40 and 0.38 for predicting no change", "work of separation": "an error in a change of 1.04 J/m², against a bar of 0.45 and 0.54 for predicting no change"}}, "known_limit": "Against measurements of liquid metals on crystals with a gap, this method's works of separation did worse than predicting no change. They are those of ideal, clean faces, and can be many times the measured ones, above all on diamond, SiC and nitrides.", "no_result": "The band edges of bulk GeSb₄Te₇ couldn't be calculated, so no DFT was run on the interface. The electrons did not reach self-consistency.", "run_times": ["structure search with the learned potential PET-MAD and D3 (120 atoms): 198 s on 16 vCPUs (AMD EPYC).", "r²SCAN+rVV10 potentials and edges of a bulk crystal in our DFT code (12 atoms): 17 s on 16 vCPUs (AMD EPYC).", "HSE06 band edges of a bulk crystal in our DFT code (12 atoms): 36 s on 16 vCPUs (AMD EPYC).", "a step, with no result: 393 s on 16 vCPUs (AMD EPYC)."]}